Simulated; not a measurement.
{"formula": "V5B2Sb", "space_group": "I4/mcm", "property": "magnetic ground state among collinear orders", "method": {"name": "r²SCAN", "program": "dft", "known_error": "On metals of V to Ni other than oxides and halides in our tests, it told rightly whether a magnet has a net moment or is an antiferromagnet in 82 of 96, made strong magnets' net moments 14% too large on average, and gave moments to 13 of 22 that have no magnetic order. Its competing phases and elements may have used any of our builds. Put on one zero, their energies agreed within 0.13 meV per atom in nine of ten, but about one magnetic run in fifty ended in another state."}, "notes": ["The moments are spins alone, and a site's is that within a sphere whose radius is about 0.4 of its atom's shortest bond.", "A label such as V1 counts that element's sites, in the structure's order.", "The values with spin–orbit coupling rest on a further run, with no atom moved and the spins started along c. All the others leave it out.", "Plain r²SCAN's moments in the antiferromagnetic metals that we tested were about right where the measured ones are large, but 1 to 2 μB too high where those are about 2 μB or less. Plain r²SCAN also gives moments, small or large, to many metals that have no magnetic order."], "structure": {"cell": {"a": 5.887, "c": 11.356}, "sites": [["V", "4c", 0, 0, 0], ["V", "16l", 0.1667, 0.6667, 0.1254], ["B", "8h", 0.3823, 0.8823, 0], ["Sb", "4a", 0, 0, 0.25]], "relaxed_in": "r²SCAN", "starting_structure": "a guess, made by putting other elements into a known structure and scaling its cell"}, "values": {"magnetic_order": "antiferromagnetic", "kind_of_order_is_decided_in_this_method": false, "net_moment_μB_per_formula_unit": 0.0, "site_moments_μB": {"V1": [0.14, -0.14], "V2": [0.18, -0.18]}, "with_spin_orbit": {"sizes_of_spin_moments_μB": {"V": 0.15}}, "without_it_on_the_same_k_points": {"sizes_of_spin_moments_μB": {"V": 0.15}}}, "ground_state": {"method": "r²SCAN", "program": "dft", "energy_above_hull_meV_per_atom": 93}, "notes_on_the_results": {"notes": ["The magnetic order is undecided, since the lowest states are too close to rank with confidence. The values are for one of them. Spins are opposed in all of the V1–V2 pairs at 2.62 Å and in none of the V2–V2 pairs at 2.78 Å. The spins form alternating (001) layers, 1.4 to 2.8 Å apart. DFT often gives a metal weak moments that the real one lacks, so this one's may not be real.", "This is the lowest state found from eight collinear starts. With the full k-points, and relaxed only where that promised a gain, this state lies 0.5 meV per V below the state without moments. Relaxing this order promised next to no gain, so its structure is the one to which the parallel start relaxed."]}}